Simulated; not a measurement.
{"formula": "Bi4Ru2O11", "space_group": "P-1", "property": "surface energy and band edges", "of": {"face": "(0 1 0)", "termination": "BiO, with O at 0.51 Å beneath it as cut"}, "method": {"name": "r²SCAN on a slab", "program": "dft"}, "notes": ["The cut breaks 12.5 Bi–O (2.26 to 2.50 Å) and 3.1 Ru–O (1.92 Å) bonds per nm², for the two new faces together.", "The slab is bare and stoichiometric. A learned potential (PET-OMat) chose its cut and starting positions, from which r²SCAN relaxed it.", "The values leave out spin–orbit coupling.", "The remaining notes are on the crystal's structure and ground state.", "The magnetic orders were compared without spin–orbit coupling, which is strong on Ru, and can change which is lowest.", "r²SCAN can choose the wrong magnetic order, or give one to a crystal that really has none."], "caution": "Some of these results are doubtful; see the notes after them.", "structure": {"cell": {"a": 6.494, "b": 7.497, "c": 9.854, "alpha": 79.18, "beta": 88.64, "gamma": 89.96}, "sites": [["Bi", "2i", 0.0232, 0.0493, 0.3218], ["Bi", "2i", 0.1026, 0.5476, 0.3318], ["Bi", "2i", 0.2558, 0.3739, 0.0183], ["Bi", "2i", 0.253, 0.8753, 0.0216], ["Ru", "2i", 0.431, 0.2041, 0.6857], ["Ru", "2i", 0.4347, 0.7032, 0.6885], ["O", "2i", 0.0371, 0.0882, 0.1052], ["O", "2i", 0.0831, 0.6142, 0.1139], ["O", "2i", 0.1404, 0.2465, 0.6502], ["O", "2i", 0.1391, 0.668, 0.6744], ["O", "2i", 0.2725, 0.2744, 0.268], ["O", "2i", 0.2764, 0.8449, 0.2659], ["O", "2i", 0.3481, 0.946, 0.7167], ["O", "2i", 0.3865, 0.1825, 0.8858], ["O", "2i", 0.4093, 0.6328, 0.896], ["O", "2i", 0.5044, 0.5428, 0.3267], ["O", "2i", 0.492, 0.7866, 0.5011]], "relaxed_in": "r²SCAN", "starting_structure": "a guess, made by putting other elements into another crystal's structure, and relaxing or resizing it with learned potentials", "slab": {"atoms": 136, "thickness_A": 14.7, "surface_cell": {"a": 9.85, "b": 12.99, "gamma": 88.6}}}, "values": {"surface_energy_J_per_m2": null, "ionisation_energy_eV": null, "electron_affinity_eV": null}, "ground_state": {"method": "r²SCAN", "program": "dft", "energy_above_hull_meV_per_atom": 2, "magnetic_order": "antiferromagnetic"}, "notes_on_the_results": {"notes": ["More than 3.5 Å below the face, neighbouring atoms move 0.6 Å against each other as the slab relaxes, so it may no longer be a piece of this crystal. So its figures are unreliable, and none is given as a value.", "The remaining notes are on the crystal's structure and ground state.", "The ground state's band edges weren't searched for again with spin–orbit coupling, so its gap with that may be too wide.", "Without a U, the gap in r²SCAN of a compound with moments on an open d shell can be several times too narrow."], "on_the_method": {"known_error": "None applies, since it gives no value."}}, "run_times": {"this_property": ["The learned potential PET-OMat, first guess at the structure, which DFT may not use (68 atoms): 19 s on 4 vCPUs (AMD EPYC).", "The learned potential PET-OMat, screening and relaxations of candidate slabs, 5 runs: from 9 s (at most 96 atoms) to 11 min (at most 200 atoms, 7 faces) on 16 vCPUs, summing to 23 min.", "r²SCAN relaxation in a fixed cell, 6 runs (spin-polarised, cell with vacuum): from 2.9 min (68 atoms, 9 k-points, 9 steps) to 10 min (204 atoms, 6 k-points, 7 steps) on 16 vCPUs (AMD EPYC), summing to 41 min.", "r²SCAN relaxation in a fixed cell (204 atoms, 15 k-points, spin-polarised, cell with vacuum, 6 steps): 8.8 min on 32 vCPUs (AMD EPYC).", "r²SCAN single point, 8 runs (spin-polarised): from 78 s (68 atoms, 36 k-points) to 15 min (136 atoms, 40 k-points, cell with vacuum) on 16 vCPUs (AMD EPYC), summing to 47 min.", "r²SCAN single point (204 atoms, 40 k-points, spin-polarised, cell with vacuum): 17 min on 32 vCPUs (Intel Xeon).", "r²SCAN single point with band energies (204 atoms, 40 k-points, bands at 17 k-points, spin-polarised, cell with vacuum): 14 min on 32 vCPUs (AMD EPYC).", "r²SCAN single point with band energies, 3 runs (spin-polarised): from 48 s (68 atoms, 12 k-points, bands at 1 k-point) to 8.1 min (204 atoms, 9 k-points, bands at 14 k-points, cell with vacuum) on 16 vCPUs (AMD EPYC), summing to 9.9 min.", "HSE06 single point with band energies (68 atoms, 4 k-points, bands at 4 k-points, spin-polarised): 2.8 min on 32 vCPUs (AMD EPYC).", "Together these used 55 vCPU-hours.", "These runs were for 4 cuts of its faces together."]}}